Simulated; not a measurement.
{"formula": "FrK2Ag3As2", "space_group": "R-3m", "property": "Bader charges", "method": {"name": "r²SCAN+rVV10, with Bader's analysis of the density", "program": "our DFT code", "known_error": "In our tests on over 100 crystals, our DFT code's and VASP's mean charges of an element differed by 0.01 e in the median, and by about 0.3 e at most, in perchlorates, where our DFT code's match a calculation with all the electrons."}, "notes": ["A Bader charge is not an oxidation state: in a salt it's usually smaller, and in an alloy it also counts how the atoms share the space.", "Our own script averages the atoms' charges, and gives any maximum of the density on a bond between two like atoms of a non-metal or metalloid to those atoms.", "The values leave out spin–orbit coupling.", "The remaining notes are on the crystal's structure and ground state.", "Nearly all the compounds of Fr from which the hull is built are copies of like elements' compounds, so a missing competing phase is likelier than usual.", "The gap in r²SCAN+rVV10 is typically 20 to 30% too narrow, by our tests."], "structure": {"cell": {"a": 6.038, "c": 21.746}, "sites": [["Fr", "3a", 0, 0, 0], ["K", "6c", 0, 0, 0.4097], ["Ag", "9d", 0.5, 0, 0.5], ["As", "6c", 0, 0, 0.2521]], "relaxed_in": "r²SCAN+rVV10", "starting_structure": "a guess, made by putting other elements into another crystal's structure, with its cell estimated from like compounds, by learned potentials and a fit to DFT's volumes"}, "values": {"mean_charges_e": {"Fr": 0.71, "K": 0.77, "Ag": -0.13, "As": -0.92}, "mean_basin_volumes_Å3": {"Fr": 40.9, "K": 21.4, "Ag": 25.4, "As": 34.5}}, "ground_state": {"method": "r²SCAN+rVV10", "program": "our DFT code", "energy_above_hull_meV_per_atom": 0, "magnetic_order": "none"}, "run_times": {"this_property": ["Our DFT code, r²SCAN+rVV10 single point with Bader charges (8 atoms, 196 k-points): 44 s on 4 vCPUs (Intel Xeon)."]}}